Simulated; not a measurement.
{"material": "amorphous Al₇₃Si₁₇Sc₁₀ oxide", "family": "silicate, aluminate and oxynitride glasses", "design": {"Al": 73, "Mg": 0, "Sr": 0, "La": 0, "Y": 0, "Sc": 10, "Ta": 0, "Ti": 0, "nitrogen": 0}, "nominal_atomic_percent": {"Al": 28.24, "Si": 6.58, "Sc": 3.87, "O": 61.31}, "method": "One small cell of this glass, which a learned potential quenched from the melt. r²SCAN in the DFT code relaxed the atoms without spin, in a cell whose volume the potential had set, and HSE06 was run on the result. A gap lies between a cell's highest filled and lowest empty levels at Γ, so tail and defect states count. The formation energy is from the elements' crystals and O₂ and N₂ molecules, with no correction. The quench is many orders of magnitude faster than any real melt's, and the glass has no hydrogen or pores, so a deposited film may be denser or lighter. This composition may crystallise or unmix when it is really melted.", "check_against_measurements": "None of these values has been checked against measurements.", "atoms_in_the_cell": {"Al": 23, "O": 49, "Sc": 3, "Si": 5}, "shows_crystalline_order": false, "formation_energy_ev_per_atom": -3.129, "r2scan_gap_ev": 4.222, "hse06_gap_ev": 5.331, "relaxation": {"converged": true, "steps": 6, "energy_change_ev": -0.084, "largest_force_left_ev_per_angstrom": 0.054}, "structure_from_the_learned_potential": {"cubic_cell_side_angstrom": 9.858, "positions_angstrom": {"Al": [[8.354, 8.268, 1.401], [5.479, 9.469, 2.358], [1.216, 4.729, 6.345], [4.714, 1.923, 0.204], [2.049, 3.695, 1.075], [4.909, 7.153, 3.427], [2.026, 0.932, 1.856], [6.559, 6.911, 8.844], [5.274, 1.67, 4.697], [8.782, 7.697, 6.334], [3.151, 9.606, 4.58], [8.371, 3.593, 5.305], [3.369, 5.719, 8.51], [4.376, 3.014, 2.623], [4.388, 0.376, 7.425], [8.065, 5.081, 7.647], [6.88, 0.319, 9.493], [1.19, 7.954, 1.729], [3.103, 3.207, 7.895], [6.717, 3.634, 0.162], [9.143, 5.262, 0.874], [0.787, 6.698, 8.834], [0.261, 1.861, 6.8]], "O": [[6.343, 6.365, 4.097], [1.575, 4.911, 4.685], [6.365, 2.089, 9.301], [7.6, 6.842, 7.349], [2.916, 4.119, 9.41], [3.22, 8.968, 7.93], [9.343, 4.612, 6.469], [6.225, 0.108, 7.657], [8.558, 1.823, 2.776], [2.206, 8.537, 5.559], [6.875, 5.131, 9.12], [8.815, 7.01, 4.723], [9.345, 5.46, 8.945], [1.576, 3.098, 7.037], [4.607, 8.814, 3.933], [3.257, 2.129, 1.307], [8.512, 1.538, 7.589], [6.985, 4.184, 6.393], [2.28, 9.234, 1.1], [3.919, 1.753, 8.424], [4.081, 4.511, 7.174], [8.422, 0.725, 0.435], [6.823, 1.486, 5.409], [5.132, 1.295, 2.989], [9.381, 2.136, 5.242], [4.933, 7.722, 1.762], [1.853, 5.859, 7.508], [2.224, 0.751, 3.545], [3.904, 5.982, 4.255], [0.801, 4.8, 1.446], [3.033, 4.263, 2.544], [5.352, 3.45, 1.223], [1.242, 0.535, 7.2], [2.027, 6.857, 2.781], [8.373, 3.511, 0.784], [8.145, 4.505, 3.852], [7.212, 8.313, 9.756], [4.129, 0.809, 5.743], [9.847, 7.496, 0.473], [4.857, 3.337, 4.354], [5.203, 0.169, 0.55], [8.248, 9.327, 5.929], [2.401, 6.839, 9.657], [0.81, 2.087, 1.137], [7.204, 9.12, 2.626], [0.429, 7.94, 7.447], [9.738, 8.92, 2.517], [4.812, 6.837, 8.71], [8.182, 6.404, 2.063]], "Sc": [[3.814, 8.217, 0.123], [5.271, 4.865, 5.556], [8.674, 0.222, 3.821]], "Si": [[7.479, 0.717, 6.68], [8.998, 2.015, 1.263], [7.93, 6.09, 3.711], [2.482, 5.51, 3.525], [1.772, 8.913, 7.045]]}}, "structure_relaxed_by_dft": {"cubic_cell_side_angstrom": 9.858, "positions_angstrom": {"Al": [[8.372, 8.299, 1.387], [5.473, 9.466, 2.35], [1.23, 4.737, 6.346], [4.708, 1.933, 0.214], [2.047, 3.696, 1.1], [4.921, 7.151, 3.428], [2.003, 0.919, 1.876], [6.57, 6.913, 8.835], [5.278, 1.642, 4.697], [8.791, 7.676, 6.318], [3.14, 9.589, 4.571], [8.424, 3.654, 5.269], [3.378, 5.715, 8.518], [4.365, 3.016, 2.642], [4.365, 0.371, 7.425], [8.074, 5.084, 7.634], [6.883, 0.341, 9.485], [1.184, 7.961, 1.753], [3.085, 3.208, 7.905], [6.717, 3.639, 0.175], [9.152, 5.271, 0.885], [0.795, 6.688, 8.843], [0.244, 1.856, 6.793]], "O": [[6.359, 6.359, 4.087], [1.583, 4.909, 4.687], [6.35, 2.109, 9.292], [7.595, 6.836, 7.335], [2.919, 4.115, 9.422], [3.204, 8.957, 7.919], [9.353, 4.681, 6.451], [6.208, 0.096, 7.657], [8.514, 1.82, 2.8], [2.198, 8.503, 5.536], [6.867, 5.12, 9.1], [8.829, 7.025, 4.697], [9.338, 5.458, 8.95], [1.549, 3.104, 7.063], [4.605, 8.814, 3.922], [3.247, 2.124, 1.325], [8.493, 1.506, 7.593], [7.003, 4.19, 6.355], [2.299, 9.222, 1.127], [3.902, 1.748, 8.431], [4.08, 4.502, 7.173], [8.409, 0.742, 0.451], [6.824, 1.405, 5.384], [5.118, 1.295, 2.988], [9.384, 2.176, 5.248], [4.935, 7.717, 1.756], [1.866, 5.843, 7.532], [2.216, 0.756, 3.561], [3.919, 5.978, 4.266], [0.81, 4.817, 1.437], [3.033, 4.273, 2.556], [5.353, 3.443, 1.239], [1.219, 0.514, 7.142], [2.033, 6.874, 2.802], [8.371, 3.514, 0.801], [8.196, 4.537, 3.809], [7.223, 8.32, 9.744], [4.109, 0.808, 5.744], [0.01, 7.5, 0.477], [4.862, 3.323, 4.378], [5.207, 0.182, 0.542], [8.274, 9.311, 5.939], [2.42, 6.832, 9.666], [0.787, 2.087, 1.186], [7.199, 9.113, 2.606], [0.438, 7.915, 7.443], [9.741, 8.956, 2.508], [4.824, 6.835, 8.705], [8.192, 6.433, 2.047]], "Sc": [[3.807, 8.196, 0.137], [5.273, 4.863, 5.55], [8.648, 0.214, 3.816]], "Si": [[7.472, 0.678, 6.674], [8.981, 2.018, 1.298], [7.944, 6.111, 3.689], [2.49, 5.525, 3.542], [1.763, 8.897, 7.019]]}}, "run_times": ["a learned potential's quench at 7 K/ps in LAMMPS, 4 melts to a run, 4 runs (398 to 401 atoms): 3,491 to 3,526 s each on 4 vCPUs (AMD EPYC).", "a learned potential's quench of 6 small cells in LAMMPS (80 atoms): 229 s on 4 vCPUs (AMD EPYC).", "r²SCAN relaxation, 6 runs (80 to 83 atoms): 19 to 98 s each on 16 vCPUs (Intel Xeon).", "r²SCAN single point, 6 runs (80 to 83 atoms): 7 to 11 s each on 16 vCPUs (Intel Xeon).", "HSE06 single point, 6 runs (80 to 83 atoms): 16 to 26 s each on 16 vCPUs (Intel Xeon)."]}